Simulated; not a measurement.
{"formula": "TiNbMn", "space_group": "Imma", "property": "Bader charges", "method": {"name": "r²SCAN, with Bader's analysis of the density", "program": "our DFT code", "known_error": "In our tests on over 100 crystals, our DFT code's and VASP's mean charges of an element differed by 0.01 e in the median, and by about 0.3 e at most, in perchlorates, where our DFT code's match a calculation with all the electrons."}, "notes": ["A Bader charge is not an oxidation state: in a salt it's usually smaller, and in an alloy it also counts how the atoms share the space.", "Our own script averages the atoms' charges, and gives any maximum of the density on a bond between two like atoms of a non-metal or metalloid to those atoms.", "Electrons between the atoms, as in an electride, count as an atom's unless the density has a maximum there.", "The remaining notes are on the crystal's structure and ground state.", "r²SCAN can give a metal moments that are too large, or that the real one lacks, and can choose the wrong order."], "structure": {"cell": {"a": 5.242, "b": 5.272, "c": 7.059}, "sites": [["Ti", "4e", 0, 0.25, 0.6189], ["Nb", "4a", 0, 0, 0], ["Mn", "4c", 0.25, 0.25, 0.25]], "relaxed_in": "r²SCAN", "starting_structure": "a guess, made by putting other elements into a known structure and scaling its cell"}, "values": {"mean_charges_e": {"Ti": 1.14, "Nb": -0.29, "Mn": -0.85}, "mean_basin_volumes_Å3": {"Ti": 12.4, "Nb": 19.2, "Mn": 17.2}}, "ground_state": {"method": "r²SCAN", "program": "our DFT code", "energy_above_hull_meV_per_atom": 141, "magnetic_order": "ferrimagnetic"}, "run_times": {"this_property": ["Our DFT code, r²SCAN single point with Bader charges (6 atoms, 10×10×10 k-mesh, spin-polarised): 19 s on 16 vCPUs (AMD EPYC)."]}}